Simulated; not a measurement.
{"series": "On β-ZrF₄(100) with one added ZrF₄ unit, one Zr atom takes one N₂H₄ after another", "what_changes": "their number", "about": "These values are gathered from the members' own records, and the series may have further members that aren't given here. A pair of members is compared in the methods that have both. The methods disagree on it if two put it in opposite orders, each by more than any stated margin, and it's otherwise too close to tell if one is within that margin. Signs are counted likewise. A percentage is null where the mean size is within the margin. Agreement between methods doesn't show that they're right.", "quantities": [{"quantity": "the energy to take up the last ligand, in eV", "methods_and_checks": ["A model of a step in thermal atomic layer etching. Materials and reagents are varied systematically, so this pair needn't be a known or workable etch. Each value is the energy of its equation's right side less the left, so a large positive one is a very unfavourable step. What isn't in square brackets is a gas. Each gas is the one written molecule, though some would condense or form dimers, as those of Al and Ga do strongly. Plane-wave PAW DFT, with no zero-point terms. Learned potentials proposed the structures, r²SCAN+rVV10 converged them, and any other method is a single point on those. RPBE has no dispersion term, so can put a state that dispersion binds, as it does a large adsorbed molecule, far too high. This sort of step hasn't been checked against measurements on surfaces. With two or more ligands on the atom, one search alone can miss a far lower form. "], "members": [{"member": "1", "note": "[surface] + N₂H₄ → [Zr with 1 N₂H₄]. It starts from a rebuilt surface, 0.06 eV below the prepared one in r²SCAN+rVV10, in which the Zr atom has 6 F as neighbours. HSE06-D3(BJ), rev-vdW-DF2 and above all RPBE put the prepared surface below the rebuilt one, which shifts their values wherever only one side is rebuilt. With 1 N₂H₄, 1 of the surface's own F has gone to a new site, and that state's energy includes this, on which the methods can differ much.", "r²SCAN+rVV10": -2.25, "HSE06-D3(BJ)": -2.24, "rev-vdW-DF2": -2.13, "ωB97M-V": -2.16}, {"member": "2", "note": "[Zr with 1 N₂H₄] + N₂H₄ → [Zr with 2 N₂H₄]. It starts from a rebuilt surface, 0.06 eV below the prepared one in r²SCAN+rVV10, in which the Zr atom has 6 F as neighbours. HSE06-D3(BJ), rev-vdW-DF2 and above all RPBE put the prepared surface below the rebuilt one, which shifts their values wherever only one side is rebuilt. With 1 N₂H₄, 1 of the surface's own F has gone to a new site, and that state's energy includes this, on which the methods can differ much. With 2 N₂H₄, 1 of the surface's own F has gone to a new site, and that state's energy includes this, on which the methods can differ much.", "r²SCAN+rVV10": -1.44, "HSE06-D3(BJ)": -1.3, "rev-vdW-DF2": -1.3, "RPBE": -0.63, "ωB97M-V": -1.42}]}, {"quantity": "the energy for the atom to leave with its ligands, in eV", "methods_and_checks": ["A model of a step in thermal atomic layer etching. Materials and reagents are varied systematically, so this pair needn't be a known or workable etch. Each value is the energy of its equation's right side less the left, so a large positive one is a very unfavourable step. What isn't in square brackets is a gas. Each gas is the one written molecule, though some would condense or form dimers, as those of Al and Ga do strongly. Plane-wave PAW DFT, with no zero-point terms. Learned potentials proposed the structures, r²SCAN+rVV10 converged them, and any other method is a single point on those. RPBE has no dispersion term, so can put a state that dispersion binds, as it does a large adsorbed molecule, far too high. This sort of step hasn't been checked against measurements on surfaces. With two or more ligands on the atom, one search alone can miss a far lower form. "], "members": [{"member": "1", "note": "[Zr with 1 N₂H₄] → [vacancy] + ZrF₄(N₂H₄). It starts from a rebuilt surface, 0.06 eV below the prepared one in r²SCAN+rVV10, in which the Zr atom has 6 F as neighbours. HSE06-D3(BJ), rev-vdW-DF2 and above all RPBE put the prepared surface below the rebuilt one, which shifts their values wherever only one side is rebuilt. With 1 N₂H₄, 1 of the surface's own F has gone to a new site, and that state's energy includes this, on which the methods can differ much.", "r²SCAN+rVV10": 3.23, "HSE06-D3(BJ)": 2.75, "rev-vdW-DF2": 2.37, "RPBE": 0.13, "ωB97M-V": 3.19}, {"member": "2", "note": "[Zr with 2 N₂H₄] → [vacancy] + ZrF₄(N₂H₄)₂. It starts from a rebuilt surface, 0.06 eV below the prepared one in r²SCAN+rVV10, in which the Zr atom has 6 F as neighbours. HSE06-D3(BJ), rev-vdW-DF2 and above all RPBE put the prepared surface below the rebuilt one, which shifts their values wherever only one side is rebuilt. With 2 N₂H₄, 1 of the surface's own F has gone to a new site, and that state's energy includes this, on which the methods can differ much.", "r²SCAN+rVV10": 3.55, "HSE06-D3(BJ)": 3.02, "rev-vdW-DF2": 2.67, "RPBE": 0.2, "ωB97M-V": 3.5}], "agreement": {"margin": 0.03, "all methods but RPBE": {"on_each_member's_sign": {"agree": 2, "disagree": 0}, "on_each_pair's_order": {"agree": 1, "disagree": 0}}, "all methods": {"on_each_member's_sign": {"agree": 2, "disagree": 0}, "on_each_pair's_order": {"agree": 1, "disagree": 0}}, "HSE06-D3(BJ) against r²SCAN+rVV10": {"on_each_member's_sign": {"agree": 2, "disagree": 0}, "on_each_pair's_order": {"agree": 1, "disagree": 0}, "mean_difference": -0.505, "mean_absolute_difference_as_percent_of_the_mean_size": 14.9, "mean_absolute_difference_in_changes_between_members_as_percent_of_their_mean_size": 15.6}, "rev-vdW-DF2 against r²SCAN+rVV10": {"on_each_member's_sign": {"agree": 2, "disagree": 0}, "on_each_pair's_order": {"agree": 1, "disagree": 0}, "mean_difference": -0.87, "mean_absolute_difference_as_percent_of_the_mean_size": 25.7, "mean_absolute_difference_in_changes_between_members_as_percent_of_their_mean_size": 6.3}, "ωB97M-V against r²SCAN+rVV10": {"on_each_member's_sign": {"agree": 2, "disagree": 0}, "on_each_pair's_order": {"agree": 1, "disagree": 0}, "mean_difference": -0.045, "mean_absolute_difference_as_percent_of_the_mean_size": 1.3, "mean_absolute_difference_in_changes_between_members_as_percent_of_their_mean_size": 3.1}, "RPBE against r²SCAN+rVV10": {"on_each_member's_sign": {"agree": 2, "disagree": 0}, "on_each_pair's_order": {"agree": 1, "disagree": 0}, "mean_difference": -3.22, "mean_absolute_difference_as_percent_of_the_mean_size": 95.1, "mean_absolute_difference_in_changes_between_members_as_percent_of_their_mean_size": 78.1}}}, {"quantity": "the energy of the whole removal from this site, in eV", "methods_and_checks": ["A model of a step in thermal atomic layer etching. Materials and reagents are varied systematically, so this pair needn't be a known or workable etch. Each value is the energy of its equation's right side less the left, so a large positive one is a very unfavourable step. What isn't in square brackets is a gas. Each gas is the one written molecule, though some would condense or form dimers, as those of Al and Ga do strongly. Plane-wave PAW DFT, with no zero-point terms. Learned potentials proposed the structures, r²SCAN+rVV10 converged them, and any other method is a single point on those. RPBE has no dispersion term, so can put a state that dispersion binds, as it does a large adsorbed molecule, far too high. This sort of step hasn't been checked against measurements on surfaces. With two or more ligands on the atom, one search alone can miss a far lower form. "], "members": [{"member": "1", "note": "[surface] + N₂H₄ → [vacancy] + ZrF₄(N₂H₄). It starts from a rebuilt surface, 0.06 eV below the prepared one in r²SCAN+rVV10, in which the Zr atom has 6 F as neighbours. HSE06-D3(BJ), rev-vdW-DF2 and above all RPBE put the prepared surface below the rebuilt one, which shifts their values wherever only one side is rebuilt.", "r²SCAN+rVV10": 0.99, "ωB97M-V": 1.03}, {"member": "2", "note": "[surface] + 2 N₂H₄ → [vacancy] + ZrF₄(N₂H₄)₂. It starts from a rebuilt surface, 0.06 eV below the prepared one in r²SCAN+rVV10, in which the Zr atom has 6 F as neighbours. HSE06-D3(BJ), rev-vdW-DF2 and above all RPBE put the prepared surface below the rebuilt one, which shifts their values wherever only one side is rebuilt.", "r²SCAN+rVV10": -0.15, "ωB97M-V": -0.07}]}, {"quantity": "the energy of the whole removal from the bulk crystal, in eV", "methods_and_checks": ["A model of a step in thermal atomic layer etching. Materials and reagents are varied systematically, so this pair needn't be a known or workable etch. Each value is the energy of its equation's right side less the left, so a large positive one is a very unfavourable step. What isn't in square brackets is a gas. Each gas is the one written molecule, though some would condense or form dimers, as those of Al and Ga do strongly. Plane-wave PAW DFT, with no zero-point terms. Learned potentials proposed the structures, r²SCAN+rVV10 converged them, and any other method is a single point on those. RPBE has no dispersion term, so can put a state that dispersion binds, as it does a large adsorbed molecule, far too high. This sort of step hasn't been checked against measurements on surfaces. With two or more ligands on the atom, one search alone can miss a far lower form. "], "members": [{"member": "1", "note": "[Zr's share of the crystal] + N₂H₄ → ZrF₄(N₂H₄).", "r²SCAN+rVV10": 1.48, "HSE06-D3(BJ)": 1.26, "rev-vdW-DF2": 0.92, "RPBE": -0.28, "ωB97M-V": 1.54}, {"member": "2", "note": "[Zr's share of the crystal] + 2 N₂H₄ → ZrF₄(N₂H₄)₂.", "r²SCAN+rVV10": 0.35, "HSE06-D3(BJ)": 0.23, "rev-vdW-DF2": -0.08, "RPBE": -0.85, "ωB97M-V": 0.43}], "agreement": {"margin": 0.03, "all methods but RPBE": {"on_each_member's_sign": {"agree": 1, "disagree": 1}, "on_each_pair's_order": {"agree": 1, "disagree": 0}}, "all methods": {"on_each_member's_sign": {"agree": 0, "disagree": 2}, "on_each_pair's_order": {"agree": 1, "disagree": 0}}, "HSE06-D3(BJ) against r²SCAN+rVV10": {"on_each_member's_sign": {"agree": 2, "disagree": 0}, "on_each_pair's_order": {"agree": 1, "disagree": 0}, "mean_difference": -0.17, "mean_absolute_difference_as_percent_of_the_mean_size": 18.6, "mean_absolute_difference_in_changes_between_members_as_percent_of_their_mean_size": 8.8}, "rev-vdW-DF2 against r²SCAN+rVV10": {"on_each_member's_sign": {"agree": 1, "disagree": 1}, "on_each_pair's_order": {"agree": 1, "disagree": 0}, "mean_difference": -0.495, "mean_absolute_difference_as_percent_of_the_mean_size": 54.1, "mean_absolute_difference_in_changes_between_members_as_percent_of_their_mean_size": 11.5}, "ωB97M-V against r²SCAN+rVV10": {"on_each_member's_sign": {"agree": 2, "disagree": 0}, "on_each_pair's_order": {"agree": 1, "disagree": 0}, "mean_difference": 0.07, "mean_absolute_difference_as_percent_of_the_mean_size": 7.7, "mean_absolute_difference_in_changes_between_members_as_percent_of_their_mean_size": 1.8}, "RPBE against r²SCAN+rVV10": {"on_each_member's_sign": {"agree": 0, "disagree": 2}, "on_each_pair's_order": {"agree": 1, "disagree": 0}, "mean_difference": -1.48, "mean_absolute_difference_as_percent_of_the_mean_size": 161.7, "mean_absolute_difference_in_changes_between_members_as_percent_of_their_mean_size": 49.6}}}]}